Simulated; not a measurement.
{"formula": "Li5ThO5", "space_group": "C2/m", "property": "plasma frequency and Fermi velocity", "method": {"name": "r²SCAN", "program": "The DFT code and BoltzTraP2 26.3.1", "known_error": "In our tests on 28 metals, its plasma frequencies missed the measured ones by 13% in the median and were mostly too high, most of all in the magnets Fe and FeSn, at 1.7 and 2.6 times the measured."}, "notes": ["BoltzTraP2 interpolated the bands from 1171 irreducible k-points. The sums over the Fermi surface are at 300 K, without spin–orbit coupling. The plasma frequency is Drude's, unscreened. All electrons are taken to have one mean free path λ, which isn't calculated. Correlations that make electrons heavier are left out.", "These are the figures of the magnetic order that is given, and can change much with that order.", "The remaining notes are on the crystal's structure and ground state.", "r²SCAN can give a metal moments that are too large, or that the real one lacks, and can choose the wrong order."], "caution": "The crystal's structure or ground state is in some doubt; see the notes after the results.", "structure": {"cell": {"a": 10.544, "b": 4.479, "c": 6.284, "beta": 116.26}, "sites": [["Li", "2a", 0, 0, 0], ["Li", "4i", 0.2729, 0, 0.1667], ["Li", "4i", 0.3119, 0, 0.6368], ["Th", "2c", 0, 0, 0.5], ["O", "2d", 0, 0.5, 0.5], ["O", "4i", 0.1445, 0, 0.3097], ["O", "4i", 0.1986, 0, 0.8262]], "relaxed_in": "r²SCAN", "starting_structure": "a guess, made by putting other elements into a known structure and scaling its cell"}, "values": {"plasma_frequency_eV": 1.49, "rms_fermi_velocity_1e5_m_per_s": 2.08, "resistivity_times_mean_free_path_1e-16_ohm_m2": 59.3, "lowest_plasma_frequency_eV": 0.6, "highest_plasma_frequency_eV": 2.33, "resistivity_times_mean_free_path_along_best_axis_1e-16_ohm_m2": 32.2, "resistivity_times_mean_free_path_along_worst_axis_1e-16_ohm_m2": 185, "spin_polarisation_of_current_percent": -100}, "ground_state": {"method": "r²SCAN", "program": "dft", "energy_above_hull_meV_per_atom": 192, "magnetic_order": "ferromagnetic", "kind_of_order_is_decided_in_this_method": false}, "notes_on_the_results": {"notes": ["The plasma frequency is 2.33 eV along b, 0.95 at 24° from [101] and 0.60 at 7° from [10−1], with a root mean square of 1.49.", "The resistivity times λ is 32.2 × 10⁻¹⁶ Ω m² along b, 70.7 at 25° from the normal to the ab plane and 185 at 2° from [10−1], with a harmonic mean of 59.3.", "The mean plasma frequency is 0.03 eV for the majority spin and 1.49 eV for the minority spin, which add in squares. In these sums the two spins have 0.00 and 0.24 states per eV and atom. With one relaxation time, the current's spin polarisation is 100%, in favour of the minority spin.", "The remaining notes are on the crystal's structure and ground state.", "The magnetic order is undecided, since the lowest states are too close to rank with confidence.", "The ground state's Fermi level lies about 0.4 eV below a gap of about 3.5 eV, with 1 hole between them for every 11 atoms. The crystal's carriers and moments are those of holes in its anions' p bands. A functional without exact exchange spreads such holes too far, and so can a hybrid on the same symmetric structure. A real crystal would probably trap them, on single anions or in bonds between two, and not be a magnetic metal."]}, "run_times": {"this_property": ["r²SCAN single point with band energies, 6 runs (11 atoms, 768 k-points, spin-polarised): from 13 s (bands at 320 k-points) to 53 s (bands at 585 k-points) on 16 vCPUs, summing to 3.2 min.", "BoltzTraP2, band interpolation and Boltzmann transport, 3 runs (11 atoms, 5 bands): from 5 s (164 irreducible k-points) to 7 s (1,171 irreducible k-points) on 4 vCPUs, summing to 18 s.", "Together these used 52 vCPU-minutes."]}}